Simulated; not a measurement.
{"formula": "FrSeO2F", "space_group": "P2_1/m", "property": "orbital make-up of the electronic states", "method": {"name": "r²SCAN, with Löwdin's projections of the states", "program": "our DFT code", "known_error": "In our tests on 61 crystals, our DFT code and VASP agreed within 0.05 eV on a centre and 1 point on a share nine times in ten, but another choice of orbitals often changes a share by 10 to 60% of itself, and typically moves a centre by 0.1 eV, or by 0.3 for an early metal's d and 0.7 for a metal's p."}, "notes": ["Our DFT code projects the states on free atoms' orbitals, made orthogonal by Löwdin's method, and our own script averages over energy, so counts and shares are approximate.", "A shell's centre is the mean energy of the middle 80% of its filled states, over all its element's atoms, and its marks are the means around their 10% and 90% points. Its count includes its share of the bonds, so a formally empty shell has one too.", "What a shell has below the lowest energy that is counted, as in the 2s bands of N, O and F, is left out, so its count can be short.", "Energies are from the valence-band top, and states are counted down to −12 eV. A shell may have gaps between its marks, so its centre is a mean and needn't be a level. Weight in a distant band can pull a mark far out, and the centre too.", "The shares of the highest filled and the lowest empty state are means over any states that are degenerate with them. Those within 0.3 eV can differ, since a flatter band nearby can outweigh that state.", "The rest of the states lies in shells that aren't named, such as most elements' outer s, or in no orbital, as between the atoms. Most metals' empty p shells aren't projected on, so their neighbours' counts and shares take in part of that weight.", "These states are calculated without spin–orbit coupling, which would split Se 4p.", "The remaining notes are on the crystal's structure and ground state.", "Nearly all the compounds of Fr from which the hull is built are copies of like elements' compounds, so a missing competing phase is likelier than usual.", "The gap in r²SCAN is typically 20 to 30% too narrow, by our tests."], "values": {"filled_shells": {"Se 4p": {"electrons_per_atom": 2.1, "centre_eV": -4.3, "lower_mark_eV": -6.7, "upper_mark_eV": -1.2}, "O 2p": {"electrons_per_atom": 4.9, "centre_eV": -1.84, "lower_mark_eV": -5.2, "upper_mark_eV": -0.3}, "F 2p": {"electrons_per_atom": 5.6, "centre_eV": -3.52, "lower_mark_eV": -5.9, "upper_mark_eV": -1.9}}, "shares_within_0.3_eV_of_the_valence_band_top_percent": {"O 2p": 72, "Se 4p": 8, "F 2p": 5, "the rest": 15}, "shares_within_0.3_eV_of_the_conduction_band_bottom_percent": {"Se 4p": 55, "O 2p": 25, "F 2p": 9, "the rest": 10}, "shares_of_the_highest_filled_state_percent": {"O 2p": 69, "Se 4p": 9, "F 2p": 6, "the rest": 16}, "shares_of_the_lowest_empty_state_percent": {"Se 4p": 54, "O 2p": 27, "F 2p": 8, "the rest": 11}}, "structure": {"cell": {"a": 4.92, "b": 6.609, "c": 7.757, "beta": 106.43}, "sites": [["Fr", "2e", 0.1678, 0.25, 0.319], ["Se", "2e", 0.4265, 0.25, 0.8581], ["O", "4f", 0.3507, 0.0496, 0.7285], ["F", "2e", 0.822, 0.25, 0.8951]], "relaxed_in": "r²SCAN", "starting_structure": "a guess, made by putting other elements into another crystal's structure, with its cell estimated from like compounds, by learned potentials and a fit to DFT's volumes"}, "ground_state": {"method": "r²SCAN", "program": "our DFT code", "energy_above_hull_meV_per_atom": 0, "magnetic_order": "none"}, "run_times": {"this_property": ["Our DFT code, r²SCAN single point with density of states (10 atoms, 96 k-points, 864-point k-mesh for the density of states): 56 s on 16 vCPUs (Intel Xeon)."]}}